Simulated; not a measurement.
{"material": "amorphous Si₄₈Y₃₆Ta₁₆ oxynitride with 34% N", "family": "silicate, aluminate and oxynitride glasses", "design": {"Al": 0, "Mg": 0, "Sr": 0, "La": 0, "Y": 36, "Sc": 0, "Ta": 16, "Ti": 0, "nitrogen": 34}, "nominal_atomic_percent": {"Si": 18.29, "Y": 13.72, "Ta": 6.1, "O": 40.85, "N": 21.04}, "method": "One small cell of this glass, which a learned potential quenched from the melt. r²SCAN in the DFT code relaxed the atoms without spin, in a cell whose volume the potential had set, and HSE06 was run on the result. A gap lies between a cell's highest filled and lowest empty levels at Γ, so tail and defect states count. The formation energy is from the elements' crystals and O₂ and N₂ molecules, with no correction. The quench is many orders of magnitude faster than any real melt's, and the glass has no hydrogen or pores, so a deposited film may be denser or lighter. This composition may crystallise, unmix or lose nitrogen when it is really melted.", "check_against_measurements": "None of these values has been checked against measurements.", "atoms_in_the_cell": {"N": 17, "O": 33, "Si": 14, "Ta": 5, "Y": 12}, "shows_crystalline_order": false, "formation_energy_ev_per_atom": -2.581, "r2scan_gap_ev": 2.859, "hse06_gap_ev": 3.703, "relaxation": {"converged": true, "steps": 8, "energy_change_ev": -0.217, "largest_force_left_ev_per_angstrom": 0.027}, "structure_from_the_learned_potential": {"cubic_cell_side_angstrom": 10.25, "positions_angstrom": {"N": [[8.967, 6.791, 5.286], [8.989, 1.578, 6.601], [0.998, 0.233, 3.979], [2.756, 5.095, 3.004], [8.785, 8.827, 7.292], [5.006, 4.731, 9.427], [5.068, 2.747, 7.095], [8.267, 1.468, 2.703], [5.648, 5.518, 3.486], [2.189, 5.602, 0.06], [7.28, 9.436, 0.524], [7.136, 3.581, 1.076], [7.689, 1.58, 9.228], [2.981, 0.626, 1.8], [4.632, 3.061, 2.49], [5.072, 1.474, 0.012], [6.546, 0.219, 6.924]], "O": [[2.129, 2.929, 0.348], [7.768, 3.889, 4.015], [8.833, 8.132, 2.302], [3.002, 8.759, 6.965], [1.388, 6.432, 5.179], [2.624, 1.73, 7.756], [1.868, 2.573, 5.48], [7.746, 6.709, 0.507], [9.983, 4.528, 1.02], [10.12, 4.905, 3.707], [1.54, 7.55, 2.856], [0.512, 0.586, 1.098], [4.243, 0.484, 5.676], [6.039, 8.222, 4.302], [3.705, 7.261, 4.342], [2.601, 4.584, 7.899], [5.617, 8.693, 8.671], [5.615, 0.802, 2.55], [6.622, 6.826, 6.77], [9.692, 8.417, 9.953], [3.718, 6.808, 8.475], [4.164, 4.187, 5.118], [10.149, 4.479, 6.334], [0.929, 2.579, 2.639], [8.7, 6.36, 8.117], [6.281, 2.148, 4.906], [4.905, 7.781, 1.996], [7.463, 3.739, 7.972], [1.025, 7.472, 8.181], [8.36, 9.779, 4.865], [2.732, 8.94, 9.678], [0.771, 10.039, 8.155], [9.883, 2.982, 8.862]], "Si": [[2.601, 8.019, 8.336], [8.419, 8.201, 0.693], [2.323, 6.5, 3.843], [4.41, 1.554, 1.718], [5.53, 1.391, 6.159], [10.112, 8.726, 8.397], [5.157, 7.127, 3.471], [8.573, 2.445, 8.009], [8.208, 0.053, 6.419], [8.277, 7.193, 6.77], [10.167, 5.613, 5.178], [1.396, 0.968, 2.485], [3.413, 5.318, 9.186], [4.288, 4.42, 3.445]], "Ta": [[6.79, 2.568, 2.934], [3.204, 3.221, 6.684], [1.614, 4.335, 1.415], [6.188, 3.165, 9.702], [6.363, 0.114, 9.392]], "Y": [[9.256, 2.239, 0.802], [0.222, 5.101, 8.55], [6.422, 4.332, 5.797], [6.339, 6.632, 9.061], [9.971, 2.63, 4.617], [8.265, 5.4, 2.346], [10.085, 8.54, 4.054], [2.006, 0.36, 6.095], [7.161, 9.65, 2.953], [2.985, 8.542, 1.529], [5.138, 8.653, 6.346], [2.086, 0.928, 9.682]]}}, "structure_relaxed_by_dft": {"cubic_cell_side_angstrom": 10.25, "positions_angstrom": {"N": [[8.927, 6.746, 5.285], [8.982, 1.571, 6.579], [1.008, 0.213, 3.986], [2.74, 5.111, 2.991], [8.805, 8.802, 7.265], [5.001, 4.732, 9.466], [5.04, 2.726, 7.071], [8.276, 1.48, 2.722], [5.66, 5.512, 3.481], [2.195, 5.618, 0.086], [7.266, 9.418, 0.545], [7.182, 3.555, 1.086], [7.677, 1.55, 9.219], [2.984, 0.631, 1.794], [4.619, 3.078, 2.467], [5.119, 1.483, 0.023], [6.556, 0.201, 6.917]], "O": [[2.025, 2.955, 0.332], [7.794, 3.891, 4.041], [8.812, 8.087, 2.312], [2.997, 8.763, 6.967], [1.328, 6.54, 5.117], [2.664, 1.729, 7.751], [1.949, 2.544, 5.44], [7.744, 6.698, 0.515], [9.959, 4.554, 1.008], [10.128, 4.923, 3.688], [1.544, 7.56, 2.794], [0.515, 0.557, 1.11], [4.277, 0.439, 5.65], [6.066, 8.197, 4.306], [3.698, 7.29, 4.311], [2.588, 4.575, 7.935], [5.616, 8.699, 8.662], [5.637, 0.831, 2.571], [6.62, 6.824, 6.815], [9.668, 8.424, 9.949], [3.713, 6.803, 8.465], [4.142, 4.202, 5.108], [10.247, 4.489, 6.321], [0.922, 2.571, 2.638], [8.718, 6.316, 8.123], [6.271, 2.143, 4.893], [4.921, 7.795, 1.999], [7.422, 3.7, 7.981], [1.024, 7.491, 8.182], [8.371, 9.766, 4.848], [2.75, 8.95, 9.667], [0.736, 10.076, 8.195], [9.842, 2.992, 8.853]], "Si": [[2.604, 8.027, 8.337], [8.414, 8.183, 0.701], [2.319, 6.531, 3.809], [4.412, 1.559, 1.746], [5.535, 1.372, 6.146], [10.111, 8.738, 8.401], [5.164, 7.126, 3.471], [8.557, 2.42, 7.997], [8.21, 0.04, 6.398], [8.28, 7.158, 6.785], [10.167, 5.618, 5.169], [1.39, 0.964, 2.494], [3.42, 5.323, 9.207], [4.272, 4.43, 3.417]], "Ta": [[6.809, 2.595, 2.943], [3.205, 3.232, 6.688], [1.578, 4.361, 1.428], [6.201, 3.168, 9.717], [6.372, 0.095, 9.408]], "Y": [[9.263, 2.228, 0.793], [0.245, 5.086, 8.592], [6.362, 4.316, 5.781], [6.31, 6.652, 9.089], [9.991, 2.61, 4.601], [8.252, 5.449, 2.414], [10.102, 8.525, 4.06], [2.041, 0.385, 6.093], [7.139, 9.662, 2.966], [3.01, 8.561, 1.521], [5.146, 8.651, 6.357], [2.077, 0.939, 9.689]]}}, "run_times": ["a learned potential's quench at 7 K/ps in LAMMPS, 4 melts to a run, 4 runs (401 to 402 atoms): 4,578 to 5,426 s each on 4 vCPUs (AMD EPYC).", "a learned potential's quench of 6 small cells in LAMMPS (79 atoms): 362 s on 4 vCPUs (AMD EPYC).", "r²SCAN relaxation, 6 runs (79 to 81 atoms): 38 to 47 s each on 16 vCPUs (AMD EPYC).", "r²SCAN single point, 6 runs (79 to 81 atoms): 7 to 25 s each on 16 vCPUs (AMD EPYC, Intel Xeon).", "HSE06 single point, 6 runs (79 to 81 atoms): 16 to 26 s each on 16 vCPUs (AMD EPYC, Intel Xeon)."]}